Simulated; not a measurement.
{"material": "P6₃mc GaN(11-20) on P-31m BaSb₂O₆(10-12)", "family": "junctions of semiconductors and insulators", "design": {"substrate": "BaSb2O6", "film": "GaN", "fit": 1}, "method": "One abrupt interface between two stoichiometric slabs in vacuum, at 0 K, with the film strained to the substrate. Indices are on the axes of each space group's standard setting. Each crystal was relaxed beforehand in r²SCAN+rVV10 in VASP. The learned potential PET-MAD ranked its faces and endings, and with D3 chose the arrangement, and but for magnetic metals and some other magnets set the film's thinning and inner displacements and each slab's far face, which DFT holds as they are. r²SCAN+rVV10 in our DFT code (PAW, 480 eV, dipole correction) relaxed up to 6 Å on each side of the interface, and the same atoms of each slab alone, for up to three pairs of endings. The values are those of the pair with the highest work of separation less the cost of its two cuts, which is the potential's. Band edges are those of the unstrained bulk crystals in HSE06, plus any spin–orbit shift from r²SCAN in VASP, lined up by the atoms' potentials in each slab's middle, and followed to the interface along any field there.", "check_against_measurements": {"summary": "The valence offsets were compared with published measurements on 103 pairs, whatever face was measured, and the conduction offsets on 40, many of them derived from measured gaps. They were 0.91 and 0.93 eV off (root mean square). Half of the valence offsets were within 0.38 eV, but 19 missed by over 1 eV, and the worst by 3.9 eV. Sorted afterwards, those with a face that is said to be made neutral by a partly filled plane, or with a warning of a field, did no better than predicting no change, and those with a gap of over 6 eV were about 1.2 eV off. The work and the dipole are unchecked. About a fifth of the library was added after this comparison: most of its magnets, ordered alloys and semimetals, every crystal of over 24 atoms, and those with Pr, Nd or a noble gas.", "properties": {"valence offset": {"bar": "missed, with a mean error in a change of 0.92 eV, against a bar of 0.35 and 1.76 for predicting no change", "least_change_taken_as_resolved": "0.95 eV"}, "conduction offset": {"bar": "missed, with a mean error in a change of 0.70 eV, against a bar of 0.35 and 1.42 for predicting no change", "least_change_taken_as_resolved": "0.95 eV"}}}, "warnings": ["Nothing tests whether the two crystals would react, or whether this interface could be grown. Other faces, endings or oxygen contents can give very different values."], "caution": "Some of these results are doubtful; see the notes after them.", "substrate": {"formula": "BaSb2O6", "space_group": "P-31m", "lattice_lengths_A": [5.313, 5.313, 5.758], "face": "(10-12)", "cells_in_the_ending": 1, "outer_planes_before_relaxing": "SbO, O at 0.4 Å, BaO₂ at 1.0 Å, SbO at 1.6 Å", "hse06_gap_eV": 4.87, "r2scan_rvv10_gap_without_spin_orbit_coupling_eV": 3.77, "spin_orbit_coupling_included": true, "bare_ionisation_energy_eV": 8.6, "bare_electron_affinity_eV": 3.73}, "film": {"formula": "GaN", "space_group": "P6_3mc", "lattice_lengths_A": [3.182, 3.182, 5.183], "face": "(11-20)", "cells_in_the_ending": 1, "outer_planes_before_relaxing": "Ga₂N₂, Ga₂N₂ at 1.6 Å", "note": "The lattice lengths are the unstrained crystal's, and the bare levels the strained film's.", "hse06_gap_eV": 3.2, "r2scan_rvv10_gap_without_spin_orbit_coupling_eV": 2.32, "spin_orbit_coupling_included": true, "bare_ionisation_energy_eV": 6.64, "bare_electron_affinity_eV": 3.44}, "fit": "2 cells of GaN(11-20) on 1 of BaSb₂O₆(10-12), with [0001] along [1-210], in 57.7 Å² and 168 atoms; the film is strained by +2.5% and −1.5% in the plane and +0.0% along its normal", "values": {"valence_offset_eV": 2.59, "conduction_offset_eV": 0.93, "work_of_separation_J_per_m2": 1.51, "shortest_distance_across_A": 1.94, "interface_dipole_eV": 0.63, "alignment": "staggered (type II), with the lower conduction edge in BaSb₂O₆ and the higher valence edge in GaN"}, "standard_errors": {}, "definitions": {"valence_offset_eV": "The film's valence edge less the substrate's.", "conduction_offset_eV": "The film's conduction edge less the substrate's.", "work_of_separation_J_per_m2": "The energy to part the interface into two relaxed slabs, with the film still strained.", "shortest_distance_across_A": "The shortest distance between an atom of the substrate and one of the film.", "interface_dipole_eV": "How far joining raises the film's levels against the substrate's, from where a common vacuum level puts them."}, "search": ["the learned potential PET-MAD, with D3's dispersion, relaxed 32 placings, and has a work of separation of 1.53 J/m² for this one", "BaSb₂O₆ ends, before relaxing and in one cell of its face, in SbO, O at 0.4 Å, BaO₂ at 1.0 Å, SbO at 1.6 Å", "GaN ends, before relaxing and in one cell of its face, in Ga₂N₂, Ga₂N₂ at 1.6 Å"], "other_endings": [], "bonding": "shortest distance across 1.94 Å (Ga–O, the film's atom first); contacts within 1.17 times their covalent radii and 0.7 Å of both atoms' shortest: Ga–O 5.2 per nm² at 1.94–2.03 Å, N–Sb 1.7 per nm² at 2.00 Å, N–Ba 1.7 per nm² at 2.88 Å", "structure": {"cell_A": [[5.313, 0.0, 0.0], [0.0, 10.856, 0.0], [0.0, 0.0, 51.84]], "symbols": "O Sb O O Ba O O Sb O O Sb O O Ba O O Sb O O Sb O O Ba O O Sb O O Sb O O Ba O O Sb O O Sb O O Ba O O Sb O O Sb O O Ba O O Sb O O Sb O O Ba O O Sb O O Sb O O Ba O O Sb O Ga Ga N N Ga Ga N N Ga Ga N N Ga Ga N N Ga Ga N N Ga Ga N N Ga Ga N N Ga Ga N N Ga Ga N N Ga Ga N N Ga Ga N N Ga Ga N N Ga Ga N N Ga Ga N N Ga Ga N N Ga Ga N N Ga Ga N N Ga Ga N N Ga Ga N N Ga Ga N N Ga Ga N N Ga Ga N N Ga Ga N N Ga Ga N N", "substrate_atoms": 72, "positions_from_the_learned_potential_A": [[2.03, 0.11, 7.03], [2.52, 9.16, 7.58], [3.59, 7.87, 6.79], [4.27, 1.93, 7.82], [2.63, 5.61, 8.07], [1.2, 8.1, 8.34], [1.65, 2.9, 8.39], [2.66, 1.18, 8.66], [3.31, 10.13, 9.09], [4.7, 4.42, 9.35], [5.3, 2.48, 9.43], [1.02, 0.79, 9.73], [1.66, 5.81, 10.38], [0.09, 9.24, 10.43], [3.66, 1.75, 10.31], [4.28, 6.74, 10.91], [5.31, 5.03, 11.17], [0.61, 3.16, 11.24], [2.04, 8.22, 11.88], [2.66, 6.33, 12.02], [3.68, 4.64, 12.27], [4.29, 9.73, 12.81], [2.66, 2.21, 12.82], [1.02, 5.54, 12.83], [1.64, 10.63, 13.37], [2.66, 8.94, 13.63], [3.27, 7.04, 13.77], [4.7, 1.28, 14.31], [0.0, 10.24, 14.45], [1.02, 8.54, 14.71], [1.64, 2.77, 15.25], [0.0, 6.11, 15.26], [3.68, 9.44, 15.27], [4.29, 3.68, 15.81], [5.31, 1.98, 16.08], [0.61, 0.09, 16.21], [2.04, 5.18, 16.75], [2.66, 3.28, 16.89], [3.68, 1.59, 17.15], [4.29, 6.68, 17.69], [2.66, 10.01, 17.7], [1.02, 2.49, 17.71], [1.64, 7.58, 18.26], [2.66, 5.88, 18.52], [3.27, 3.99, 18.65], [4.7, 9.08, 19.19], [0.0, 7.18, 19.33], [1.02, 5.49, 19.59], [1.64, 10.58, 20.13], [0.0, 3.05, 20.14], [3.68, 6.39, 20.16], [4.3, 0.62, 20.69], [5.31, 9.78, 20.96], [0.62, 7.88, 21.12], [2.1, 2.18, 21.56], [2.65, 0.25, 21.75], [3.67, 9.4, 22.05], [4.23, 3.9, 22.51], [2.77, 6.93, 22.58], [1.0, 10.36, 22.6], [1.62, 4.61, 23.14], [2.65, 2.91, 23.32], [3.25, 0.99, 23.49], [5.05, 6.22, 24.14], [5.29, 4.17, 24.18], [0.99, 2.46, 24.3], [2.42, 6.67, 25.88], [5.21, 0.25, 25.0], [3.69, 3.29, 24.93], [0.25, 8.69, 25.7], [0.51, 6.74, 25.87], [0.36, 4.7, 26.07], [3.32, 10.09, 44.83], [0.66, 6.09, 44.83], [5.13, 9.89, 45.05], [2.48, 6.3, 45.05], [3.19, 7.2, 43.51], [0.53, 8.98, 43.51], [5.16, 7.18, 43.47], [2.5, 9.0, 43.47], [3.19, 9.9, 41.85], [0.54, 6.28, 41.85], [5.17, 9.88, 41.88], [2.51, 6.3, 41.88], [3.19, 7.18, 40.29], [0.53, 9.0, 40.29], [5.16, 7.18, 40.29], [2.51, 9.0, 40.29], [3.19, 9.9, 38.7], [0.53, 6.29, 38.7], [5.16, 9.89, 38.7], [2.51, 6.29, 38.7], [3.19, 7.18, 37.1], [0.53, 9.0, 37.1], [5.16, 7.18, 37.1], [2.51, 9.0, 37.1], [3.19, 9.9, 35.51], [0.53, 6.29, 35.51], [5.16, 9.89, 35.51], [2.51, 6.29, 35.51], [3.19, 7.18, 33.92], [0.53, 9.0, 33.92], [5.16, 7.18, 33.92], [2.51, 9.0, 33.92], [3.19, 9.9, 32.34], [0.53, 6.28, 32.34], [5.16, 9.89, 32.33], [2.5, 6.29, 32.34], [3.18, 7.19, 30.74], [0.54, 9.0, 30.73], [5.16, 7.18, 30.75], [2.51, 9.01, 30.76], [3.18, 9.9, 29.14], [0.53, 6.2, 29.23], [5.16, 9.9, 29.12], [2.48, 6.29, 29.15], [3.11, 7.29, 27.58], [0.62, 8.95, 27.64], [5.08, 7.11, 27.69], [2.49, 9.06, 27.62], [3.32, 4.66, 44.83], [0.66, 0.67, 44.83], [5.13, 4.46, 45.05], [2.48, 0.87, 45.05], [3.19, 1.78, 43.51], [0.53, 3.55, 43.51], [5.16, 1.75, 43.47], [2.5, 3.58, 43.47], [3.19, 4.48, 41.85], [0.54, 0.85, 41.85], [5.17, 4.46, 41.88], [2.51, 0.87, 41.88], [3.19, 1.76, 40.29], [0.53, 3.57, 40.29], [5.16, 1.75, 40.29], [2.51, 3.58, 40.29], [3.19, 4.47, 38.7], [0.53, 0.86, 38.7], [5.16, 4.47, 38.7], [2.51, 0.86, 38.7], [3.19, 1.76, 37.1], [0.53, 3.57, 37.1], [5.16, 1.75, 37.1], [2.51, 3.58, 37.1], [3.19, 4.47, 35.51], [0.53, 0.86, 35.51], [5.16, 4.47, 35.51], [2.51, 0.86, 35.51], [3.19, 1.76, 33.92], [0.53, 3.57, 33.92], [5.16, 1.75, 33.92], [2.51, 3.58, 33.92], [3.19, 4.48, 32.34], [0.53, 0.85, 32.33], [5.17, 4.46, 32.34], [2.5, 0.86, 32.35], [3.19, 1.77, 30.78], [0.54, 3.55, 30.75], [5.17, 1.73, 30.74], [2.51, 3.58, 30.78], [3.18, 4.48, 29.15], [0.55, 0.87, 29.1], [5.15, 4.42, 29.16], [2.51, 0.85, 29.18], [3.34, 1.96, 27.84], [0.63, 3.49, 27.6], [5.16, 1.72, 27.51], [2.48, 3.54, 27.7]], "relaxed_positions_A": [[2.03, 0.11, 7.03], [2.52, 9.16, 7.58], [3.59, 7.87, 6.79], [4.27, 1.93, 7.82], [2.63, 5.61, 8.07], [1.2, 8.1, 8.34], [1.65, 2.9, 8.39], [2.66, 1.18, 8.66], [3.31, 10.13, 9.09], [4.7, 4.42, 9.35], [5.3, 2.48, 9.43], [1.02, 0.79, 9.73], [1.66, 5.81, 10.38], [0.09, 9.24, 10.43], [3.66, 1.75, 10.31], [4.28, 6.74, 10.91], [5.31, 5.03, 11.17], [0.61, 3.16, 11.24], [2.04, 8.22, 11.88], [2.66, 6.33, 12.02], [3.68, 4.64, 12.27], [4.29, 9.73, 12.81], [2.66, 2.21, 12.82], [1.02, 5.54, 12.83], [1.64, 10.63, 13.37], [2.66, 8.94, 13.63], [3.27, 7.04, 13.77], [4.7, 1.28, 14.31], [0.0, 10.24, 14.45], [1.02, 8.54, 14.71], [1.64, 2.77, 15.25], [0.0, 6.11, 15.26], [3.68, 9.44, 15.27], [4.29, 3.68, 15.81], [5.31, 1.98, 16.08], [0.61, 0.09, 16.21], [2.04, 5.18, 16.75], [2.66, 3.28, 16.89], [3.68, 1.59, 17.15], [4.29, 6.68, 17.69], [2.66, 10.01, 17.7], [1.02, 2.49, 17.71], [1.64, 7.58, 18.26], [2.66, 5.88, 18.52], [3.27, 3.99, 18.65], [4.7, 9.08, 19.19], [0.0, 7.18, 19.33], [1.02, 5.49, 19.59], [1.64, 10.58, 20.13], [0.0, 3.05, 20.14], [3.68, 6.39, 20.16], [4.3, 0.61, 20.68], [5.32, 9.78, 20.96], [0.63, 7.89, 21.1], [2.12, 2.16, 21.53], [2.66, 0.24, 21.74], [3.67, 9.4, 22.04], [4.24, 3.88, 22.48], [2.77, 6.94, 22.64], [1.01, 10.34, 22.59], [1.62, 4.59, 23.09], [2.66, 2.9, 23.29], [3.26, 0.99, 23.47], [5.06, 6.21, 24.09], [5.29, 4.16, 24.15], [0.99, 2.46, 24.26], [2.42, 6.67, 25.82], [5.21, 0.24, 25.0], [3.69, 3.29, 24.89], [0.26, 8.67, 25.63], [0.51, 6.73, 25.83], [0.37, 4.69, 26.02], [3.32, 10.08, 44.79], [0.66, 6.08, 44.79], [5.13, 9.87, 45.01], [2.47, 6.29, 45.01], [3.18, 7.19, 43.47], [0.53, 8.97, 43.47], [5.16, 7.17, 43.43], [2.5, 8.99, 43.43], [3.19, 9.89, 41.82], [0.53, 6.27, 41.81], [5.16, 9.87, 41.84], [2.51, 6.29, 41.84], [3.18, 7.17, 40.25], [0.53, 8.99, 40.25], [5.16, 7.17, 40.25], [2.5, 8.99, 40.25], [3.18, 9.89, 38.66], [0.53, 6.28, 38.66], [5.16, 9.88, 38.66], [2.5, 6.28, 38.66], [3.18, 7.17, 37.07], [0.53, 8.99, 37.06], [5.16, 7.17, 37.06], [2.5, 8.99, 37.07], [3.18, 9.89, 35.47], [0.53, 6.28, 35.47], [5.16, 9.88, 35.47], [2.5, 6.28, 35.47], [3.18, 7.17, 33.88], [0.53, 8.99, 33.88], [5.16, 7.17, 33.88], [2.5, 8.99, 33.88], [3.18, 9.89, 32.3], [0.53, 6.27, 32.3], [5.16, 9.88, 32.28], [2.5, 6.28, 32.29], [3.17, 7.18, 30.7], [0.53, 8.99, 30.7], [5.15, 7.17, 30.71], [2.5, 9.0, 30.72], [3.17, 9.89, 29.1], [0.53, 6.19, 29.19], [5.15, 9.89, 29.07], [2.48, 6.28, 29.09], [3.11, 7.28, 27.53], [0.62, 8.93, 27.61], [5.07, 7.1, 27.64], [2.48, 9.04, 27.58], [3.32, 4.65, 44.79], [0.66, 0.65, 44.79], [5.13, 4.45, 45.01], [2.47, 0.86, 45.01], [3.18, 1.77, 43.47], [0.53, 3.54, 43.47], [5.16, 1.74, 43.43], [2.5, 3.56, 43.43], [3.19, 4.47, 41.82], [0.53, 0.84, 41.81], [5.16, 4.45, 41.84], [2.51, 0.86, 41.84], [3.18, 1.75, 40.25], [0.53, 3.56, 40.25], [5.16, 1.74, 40.25], [2.5, 3.57, 40.25], [3.18, 4.46, 38.66], [0.53, 0.85, 38.66], [5.16, 4.46, 38.66], [2.5, 0.85, 38.66], [3.18, 1.75, 37.07], [0.53, 3.56, 37.06], [5.16, 1.74, 37.06], [2.5, 3.57, 37.07], [3.18, 4.46, 35.47], [0.53, 0.85, 35.47], [5.16, 4.46, 35.47], [2.5, 0.85, 35.47], [3.18, 1.75, 33.88], [0.53, 3.56, 33.88], [5.16, 1.74, 33.88], [2.5, 3.57, 33.88], [3.19, 4.47, 32.3], [0.53, 0.84, 32.29], [5.16, 4.46, 32.29], [2.5, 0.85, 32.31], [3.19, 1.76, 30.74], [0.54, 3.54, 30.71], [5.16, 1.72, 30.7], [2.51, 3.57, 30.74], [3.18, 4.47, 29.1], [0.54, 0.86, 29.06], [5.15, 4.41, 29.12], [2.51, 0.84, 29.14], [3.34, 1.95, 27.8], [0.63, 3.48, 27.57], [5.16, 1.72, 27.47], [2.48, 3.54, 27.63]], "largest_force_eV_per_A": 0.05}, "notes_on_the_results": {"warnings": ["The joined cell has rearranged, moving an atom of O in BaSb₂O₆ by 1.4 Å, and another search could end elsewhere."]}, "run_times": ["structure search with the learned potential PET-MAD and D3 (168 atoms): 501 s on 16 vCPUs (AMD EPYC).", "r²SCAN+rVV10 potentials and edges of a bulk crystal in our DFT code, 2 runs (4 to 9 atoms): 5 to 6 s each on 16 vCPUs (AMD EPYC, Intel Xeon).", "HSE06 band edges of a bulk crystal in our DFT code, 2 runs (4 to 9 atoms): 8 to 9 s each on 16 vCPUs (AMD EPYC, Intel Xeon).", "r²SCAN+rVV10 relaxation of a slab in our DFT code, 3 runs (72 to 168 atoms): 54 to 971 s each on 16 vCPUs (AMD EPYC, Intel Xeon).", "r²SCAN+rVV10 single point of a slab in our DFT code, 3 runs (72 to 168 atoms): 34 to 198 s each on 16 vCPUs (AMD EPYC, Intel Xeon)."]}